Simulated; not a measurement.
{"series": "Single impacts of Xe at 6.8 eV on bare Pt(111), aimed at point 5 of an evenly scattered sequence", "what_changes": "the angle from the normal", "about": "These values are gathered from the members' own records, and the series may have further members that aren't given here. A pair of members is compared in the methods that have both. The methods disagree on it if two put it in opposite orders, each by more than any stated margin, and it's otherwise too close to tell if one is within that margin. Signs are counted likewise. A percentage is null where the mean size is within the margin. Agreement between methods doesn't show that they're right.", "quantities": [{"quantity": "the share of its energy that the projectile takes away, in %", "methods_and_checks": ["Each value is from one trajectory of a neutral atom into a slab at rest, by Born–Oppenheimer dynamics in VASP in the functional that is named. In r²SCAN this method passed our check against measured scattering and trapping of noble gases on Pt and W, which doesn't test damage or sputtering. The periodic cells are small, which can change what leaves and the damage. Such cells were tested against much larger ones with Ar, on a learned potential. Where either cell lost an atom off its top, both lost as many in about 70%. The counts of broken bonds differed by 28% of their mean. Bonds are judged by distance."], "members": [{"member": "30°", "note": "In r²SCAN: The Xe is reflected, and keeps 2.59 eV (38.1% of its energy). Nothing else leaves within 405 fs. No bond is left broken or new.", "r²SCAN": 38.1}, {"member": "45°", "note": "In r²SCAN: The Xe is reflected, and keeps 4.09 eV (60.1% of its energy). Nothing else leaves within 424 fs. No bond is left broken or new.", "r²SCAN": 60.1}]}, {"quantity": "the projectile's greatest depth beneath the host's highest atom, in Å", "methods_and_checks": ["Each value is from one trajectory of a neutral atom into a slab at rest, by Born–Oppenheimer dynamics in VASP in the functional that is named. In r²SCAN this method passed our check against measured scattering and trapping of noble gases on Pt and W, which doesn't test damage or sputtering."], "members": [{"member": "30°", "r²SCAN": -1.77}, {"member": "45°", "r²SCAN": -1.89}]}, {"quantity": "the greatest kinetic energy of any of the slab's atoms, in eV", "methods_and_checks": ["Each value is from one trajectory of a neutral atom into a slab at rest, by Born–Oppenheimer dynamics in VASP in the functional that is named. In r²SCAN this method passed our check against measured scattering and trapping of noble gases on Pt and W, which doesn't test damage or sputtering."], "members": [{"member": "30°", "r²SCAN": 2.16}, {"member": "45°", "r²SCAN": 1.22}]}, {"quantity": "the potential energy at the step with the greatest force on the projectile, in eV", "methods_and_checks": ["Single points in VASP on structures from one r²SCAN trajectory for each member, counted from the slab at rest and the projectile far away. All the methods share those structures, and what an impact leaves is partly chance, so their agreement doesn't make a jump between members a trend. No such energy has been checked against a measurement."], "members": [{"member": "30°", "r²SCAN": 3.5, "r²SCAN+rVV10": 3.17, "PBEsol": 2.92, "RPBE": 4.34}, {"member": "45°", "r²SCAN": 2.47, "r²SCAN+rVV10": 2.15, "PBEsol": 1.95, "RPBE": 3.25}], "agreement": {"margin": 0.2, "all methods": {"on_each_member's_sign": {"agree": 2, "disagree": 0}, "on_each_pair's_order": {"agree": 1, "disagree": 0}}, "r²SCAN+rVV10 against r²SCAN": {"on_each_member's_sign": {"agree": 2, "disagree": 0}, "on_each_pair's_order": {"agree": 1, "disagree": 0}, "mean_difference": -0.325, "mean_absolute_difference_as_percent_of_the_mean_size": 10.9, "mean_absolute_difference_in_changes_between_members_as_percent_of_their_mean_size": 1.0}, "PBEsol against r²SCAN": {"on_each_member's_sign": {"agree": 2, "disagree": 0}, "on_each_pair's_order": {"agree": 1, "disagree": 0}, "mean_difference": -0.55, "mean_absolute_difference_as_percent_of_the_mean_size": 18.4, "mean_absolute_difference_in_changes_between_members_as_percent_of_their_mean_size": 5.8}, "RPBE against r²SCAN": {"on_each_member's_sign": {"agree": 2, "disagree": 0}, "on_each_pair's_order": {"agree": 1, "disagree": 0}, "mean_difference": 0.81, "mean_absolute_difference_as_percent_of_the_mean_size": 27.1, "mean_absolute_difference_in_changes_between_members_as_percent_of_their_mean_size": 5.8}}}]}